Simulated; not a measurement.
{"series": "Single impacts of Ar at 36 eV on graphite(0001), along the normal", "what_changes": "the aim", "about": "These values are gathered from the members' own records, and the series may have further members that aren't given here. A pair of members is compared in the methods that have both. The methods disagree on it if two put it in opposite orders, each by more than any stated margin, and it's otherwise too close to tell if one is within that margin. Signs are counted likewise. A percentage is null where the mean size is within the margin. Agreement between methods doesn't show that they're right.", "quantities": [{"quantity": "the share of its energy that the projectile takes away, in %"}, {"quantity": "the projectile's greatest depth beneath the host's highest atom, in Å", "methods_and_checks": ["Each value is from one trajectory of a neutral atom into a slab at rest, by Born–Oppenheimer dynamics in VASP in the functional that is named. In r²SCAN this method passed our check against measured scattering and trapping of noble gases on graphite, which doesn't test damage or sputtering."], "members": [{"member": "a point 0.1 Å from the highest C atom", "note": "Its own record lists a doubt.", "r²SCAN": -0.46}, {"member": "a point 0.1 Å from the middle of the widest gap between the top atoms", "note": "Its own record lists a doubt.", "r²SCAN": -0.6}, {"member": "point 1 of an evenly scattered sequence", "note": "Its own record lists a doubt.", "r²SCAN": -0.48}, {"member": "point 2 of an evenly scattered sequence", "note": "Its own record lists a doubt.", "r²SCAN": -0.38}]}, {"quantity": "the greatest kinetic energy of any of the slab's atoms, in eV", "methods_and_checks": ["Each value is from one trajectory of a neutral atom into a slab at rest, by Born–Oppenheimer dynamics in VASP in the functional that is named. In r²SCAN this method passed our check against measured scattering and trapping of noble gases on graphite, which doesn't test damage or sputtering."], "members": [{"member": "a point 0.1 Å from the highest C atom", "note": "Its own record lists a doubt.", "r²SCAN": 7.69}, {"member": "a point 0.1 Å from the middle of the widest gap between the top atoms", "note": "Its own record lists a doubt.", "r²SCAN": 2.92}, {"member": "point 1 of an evenly scattered sequence", "note": "Its own record lists a doubt.", "r²SCAN": 5.87}, {"member": "point 2 of an evenly scattered sequence", "note": "Its own record lists a doubt.", "r²SCAN": 7.64}]}, {"quantity": "the potential energy at the step with the greatest force on the projectile, in eV", "methods_and_checks": ["Single points in VASP on structures from one r²SCAN trajectory for each member, counted from the slab at rest and the projectile far away. All the methods share those structures, and what an impact leaves is partly chance, so their agreement doesn't make a jump between members a trend. No such energy has been checked against a measurement."], "members": [{"member": "a point 0.1 Å from the highest C atom", "note": "Its own record lists a doubt.", "r²SCAN": 18.37, "r²SCAN+rVV10": 18.17, "PBEsol": 17.23, "RPBE": 18.7}, {"member": "a point 0.1 Å from the middle of the widest gap between the top atoms", "note": "Its own record lists a doubt.", "r²SCAN": 20.05, "r²SCAN+rVV10": 19.85, "PBEsol": 18.65, "RPBE": 20.13}, {"member": "point 1 of an evenly scattered sequence", "note": "Its own record lists a doubt.", "r²SCAN": 16.78, "r²SCAN+rVV10": 16.58, "PBEsol": 15.69, "RPBE": 17.05}, {"member": "point 2 of an evenly scattered sequence", "note": "Its own record lists a doubt.", "r²SCAN": 18.35, "r²SCAN+rVV10": 18.15, "PBEsol": 17.21, "RPBE": 18.68}], "agreement": {"margin": 0.2, "all methods": {"on_each_member's_sign": {"agree": 4, "disagree": 0}, "on_each_pair's_order": {"agree": 5, "disagree": 0, "too_close_to_tell": 1}}, "r²SCAN+rVV10 against r²SCAN": {"on_each_member's_sign": {"agree": 4, "disagree": 0}, "on_each_pair's_order": {"agree": 5, "disagree": 0, "too_close_to_tell": 1}, "mean_difference": -0.2, "mean_absolute_difference_as_percent_of_the_mean_size": 1.1, "mean_absolute_difference_in_changes_between_members_as_percent_of_their_mean_size": 0.0}, "PBEsol against r²SCAN": {"on_each_member's_sign": {"agree": 4, "disagree": 0}, "on_each_pair's_order": {"agree": 5, "disagree": 0, "too_close_to_tell": 1}, "mean_difference": -1.19, "mean_absolute_difference_as_percent_of_the_mean_size": 6.5, "mean_absolute_difference_in_changes_between_members_as_percent_of_their_mean_size": 9.5}, "RPBE against r²SCAN": {"on_each_member's_sign": {"agree": 4, "disagree": 0}, "on_each_pair's_order": {"agree": 5, "disagree": 0, "too_close_to_tell": 1}, "mean_difference": 0.252, "mean_absolute_difference_as_percent_of_the_mean_size": 1.4, "mean_absolute_difference_in_changes_between_members_as_percent_of_their_mean_size": 8.2}}}]}